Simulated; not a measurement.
{"formula": "Ta3V2Ga3", "space_group": "P6_3/mcm", "property": "plasma frequency and Fermi velocity", "method": {"name": "r²SCAN", "program": "The DFT code and BoltzTraP2 26.3.1", "known_error": "In our tests on 28 metals, its plasma frequencies missed the measured ones by 13% in the median and were mostly too high, most of all in the magnets Fe and FeSn, at 1.7 and 2.6 times the measured."}, "notes": ["BoltzTraP2 interpolated the bands from 286 irreducible k-points. The sums over the Fermi surface are at 300 K, without spin–orbit coupling. The plasma frequency is Drude's, unscreened. All electrons are taken to have one mean free path λ, which isn't calculated. Correlations that make electrons heavier are left out.", "These are the figures of the magnetic order that is given, and can change much with that order."], "caution": "The crystal's structure or ground state is in some doubt; see the notes after the results.", "structure": {"cell": {"a": 7.549, "c": 5.038}, "sites": [["Ta", "6g", 0.2338, 0, 0.25], ["V", "4d", "1/3", "2/3", 0], ["Ga", "6g", 0.5928, 0, 0.25]], "relaxed_in": "r²SCAN", "starting_structure": "a guess, made by putting other elements into another crystal's structure, and relaxing or resizing it with learned potentials"}, "values": {"plasma_frequency_eV": 2.1, "rms_fermi_velocity_1e5_m_per_s": 2.37, "resistivity_times_mean_free_path_1e-16_ohm_m2": 31.0, "lowest_plasma_frequency_eV": 1.44, "highest_plasma_frequency_eV": 3.01, "resistivity_times_mean_free_path_along_best_axis_1e-16_ohm_m2": 17.2, "resistivity_times_mean_free_path_along_worst_axis_1e-16_ohm_m2": 52.1}, "ground_state": {"method": "r²SCAN", "program": "dft", "energy_above_hull_meV_per_atom": 2, "magnetic_order": "antiferromagnetic"}, "notes_on_the_results": {"notes": ["The plasma frequency is 1.44 eV in the ab plane and 3.01 along c, with a root mean square of 2.10. On their own k-mesh, these sums have 0.47 states per eV and atom at the Fermi level.", "The resistivity times λ is 52.1 × 10⁻¹⁶ Ω m² in the ab plane and 17.2 along c, with a harmonic mean of 31.0.", "The remaining notes are on the crystal's structure and ground state.", "Only some starts reach its moments, and DFT often gives such a metal moments that the real one lacks, so this one's may not be real."]}, "run_times": {"this_property": ["r²SCAN single point with band energies, 5 runs (16 atoms, 490 k-points, spin-polarised): from 33 s (bands at 47 k-points) to 59 s (bands at 320 k-points) on 16 vCPUs (AMD EPYC), summing to 4.0 min.", "BoltzTraP2, band interpolation and Boltzmann transport, 3 runs (16 atoms, 14 bands): from 4 s (47 irreducible k-points) to 7 s (286 irreducible k-points) on 4 vCPUs (AMD EPYC), summing to 16 s.", "Together these used 65 vCPU-minutes."]}}